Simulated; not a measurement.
{"property": "ideal tensile strength", "host": "MgF2", "host_structure": "rutile-type", "load": "tension along [1 1 0]", "series": ["Ideal strengths of rutile-type MgF2", "The ideal strength of rutile-type crystals in tension along [1 1 0]"], "definition": "The crystal is stretched along [1 1 0], which is z, with its atoms and the other five stresses relaxed. The x axis is along [0 0 1]. The ideal strength is the first peak of the true stress against the engineering strain, along a path that keeps the cell's periodicity and the symmetry that the load leaves. It is an upper bound for a crystal with no defects, and real ones usually fail far below it.", "method": "r²SCAN, PBEsol and RPBE each relaxed the crystal and followed its own path, in VASP 6.6.1 (a patched build), in a cell of 6 atoms with 432 k-points and Gaussian smearing of 0.07 eV. All values are from plane waves to 600 eV and the PAW datasets Mg and F_GW_new. Stresses were corrected for the basis's Pulay stress. An optimiser of ours relaxed whatever the load's symmetry leaves free, until what was left should change the stress by about 1% or 0.02 GPa, though a point, even the peak, can be some 6% high where the crystal is about to give way. The highest point was then nudged, within that symmetry, and relaxed again more tightly. A fall of under 2% or 0.03 GPa isn't counted as a peak. The peak is the highest calculated point, so its strain can be off by half a step, and its stress can be about 2% low. HSE06 is a single point at r²SCAN's peak, on 54 k-points. Its stress is the slope of its energy along that path, with r²SCAN's change to the finer mesh added, so it only estimates its own peak. The runs had no spin. r²SCAN's path was tested near its highest stress, and further back if it was unstable there. The test took the phonons by finite displacements (Phonopy), at the 4 wavevectors of a supercell of 24 atoms with 32 k-points, and long waves in every direction from the elastic constants under that stress. It misses instabilities at other wavevectors, and any that has healed by that strain. Wavevectors are in the conventional cell's reciprocal vectors. A long wave's stiffness isn't given where a phonon at Γ is imaginary. Gaps are those on the k-mesh. There is no spin–orbit coupling, zero-point motion or temperature.", "known_errors": "On the cases calculated so far, the main method missed its check against published measurements, most of them taken from abstracts or at second hand: the limit in tension should be at least the strength of the best whiskers, nanowires and sheets, and was 2.4 times that at the median of 31 axes. But it was over 10% below in 5, mostly fcc metals along [1 1 0], whose measurements are themselves doubtful. Over all, the order was right in 84% of the pairs whose measurements differ by over 30%. In a sample of cases, a finer k-mesh with less smearing moved most peaks by under 1%, but several metals' by up to 7%. Where a curve pauses, the mesh can also decide whether that pause counts as the first peak, and so change the value severalfold. Single points in a second code, our DFT code, on the same structures gave most peak stresses within 2%, and all over 1 GPa within 6%. Where PBEsol's peak was estimated in the same way as HSE06's, as a test, it missed that functional's own by 1% at the median, but by over 10% in a few cases.", "peak_stress_GPa": {"r2SCAN": 15.4, "PBEsol": 13.6, "RPBE": 9.66, "HSE06": 13.5}, "agreement": "The methods span 5.74 GPa, or 44% of their mean size.", "strain_at_the_peak_percent": {"r2SCAN": 15.0, "PBEsol": 15.0, "RPBE": 13.8}, "how_the_path_ends": {"r2SCAN, PBEsol and RPBE": "The stress passes through a smooth peak."}, "earlier_instability": "In r²SCAN the path becomes unstable at about 9.5% strain and 13.3 GPa, which is 87% of its highest stress, by a soft phonon at q = (0, 0, 0.5). Beyond that the crystal would leave this path. It may fail there, or turn into a less symmetric form that carries more, which wasn't followed.", "peak_stress_over_modulus_under_this_load_r2SCAN": 0.074, "unstrained_crystal": {"space_group": "P4_2/mnm (136)", "conventional_cell_to_which_the_indices_refer": {"r2SCAN": {"a_ang": 4.61, "c_ang": 3.035}, "PBEsol": {"a_ang": 4.632, "c_ang": 3.056}, "RPBE": {"a_ang": 4.77, "c_ang": 3.125}}, "modulus_under_this_load_from_the_elastic_constants_r2SCAN_GPa": 206, "the_same_from_a_parabola_through_the_path's_first_three_points_r2SCAN_GPa": 205, "structure_r2SCAN": {"cell_ang": [[0.0, 3.26, 3.26], [0.0, -3.26, 3.26], [3.035, 0.0, 0.0]], "atoms_ang": ["Mg 0.000 0.000 0.000", "Mg 1.518 0.000 3.260", "F 0.000 0.000 1.975", "F 0.000 0.000 4.545", "F 1.518 -1.975 3.260", "F 1.518 1.975 3.260"]}}, "path_r2SCAN": {"columns": ["strain_percent", "stress_GPa", "energy_meV_per_atom", "volume_change_percent", "strain_along_x_percent", "strain_along_y_percent", "the_Mg–F_bond_that_stretches_most_ang", "gap_eV"], "rows": ["0.0 | 0.02 | 0.0 | 0.0 | 0.0 | 0.0 | 1.975 | 8.1", "1.0 | 2.01 | 0.7 | 0.7 | -0.3 | 0.0 | 1.994 | 8.07", "2.5 | 4.76 | 4.1 | 1.8 | -0.7 | 0.0 | 2.025 | 8.01", "5.0 | 8.66 | 15.3 | 3.6 | -1.3 | 0.0 | 2.08 | 7.9", "7.5 | 11.7 | 32.2 | 5.6 | -1.8 | 0.0 | 2.141 | 7.79", "10.0 | 13.8 | 53.2 | 7.7 | -2.1 | 0.0 | 2.211 | 7.67", "12.5 | 15.0 | 76.9 | 9.9 | -2.4 | 0.1 | 2.287 | 7.55", "15.0 | 15.4 | 101.8 | 12.2 | -2.6 | 0.2 | 2.372 | 7.41", "17.5 | 14.9 | 126.8 | 14.6 | -2.7 | 0.3 | 2.463 | 7.21"]}, "tests_of_stability_r2SCAN": {"columns": ["strain_percent", "lowest_phonon", "stiffness_of_the_softest_long_wave_GPa"], "rows": ["7.5 | 3.13 THz at q = (0.5, 0.5, 0) | 22.0", "10.0 | 2.19i THz at q = (0, 0, 0.5) | 20.7", "12.5 | 4.88i THz at q = (0, 0, 0.5) | –"]}, "path_PBEsol_strain_percent_and_stress_GPa": "0.0 -0.01; 1.0 1.81; 2.5 4.3; 5.0 7.83; 7.5 10.5; 10.0 12.4; 12.5 13.3; 15.0 13.6; 17.5 13.2", "path_RPBE_strain_percent_and_stress_GPa": "0.0 0.01; 1.0 1.47; 2.5 3.46; 5.0 6.13; 7.5 7.99; 10.0 9.11; 11.2 9.44; 11.9 9.56; 12.5 9.52; 13.8 9.66; 15.0 9.6; 17.5 9.11", "at_the_highest_stress_r2SCAN": {"space_group": "Cmmm (65)", "stresses_xx_yy_zz_yz_xz_xy_GPa_tension_positive": [-0.01, -0.01, 15.4, 0.0, 0.0, 0.0], "bonds_in_the_cell_with_their_lengths_unstrained_and_here_ang": ["2 Mg–F: 1.98 to 2.37", "4 Mg–F: 1.99 to 2.02", "2 Mg–F: 1.98 to 2.00", "4 Mg–F: 1.99 to 1.95"], "structure": {"cell_ang": [[0.0, 3.265, 3.749], [0.0, -3.265, 3.749], [2.956, 0.0, 0.0]], "atoms_ang": ["Mg 0.000 0.000 0.000", "Mg 1.478 0.000 3.749", "F 0.000 0.000 2.372", "F 0.000 0.000 5.126", "F 1.478 -2.000 3.749", "F 1.478 2.000 3.749"]}}, "gaps_there_on_HSE06's_mesh_eV": {"HSE06": 8.78, "r2SCAN": 7.41}, "run_times": ["r²SCAN relaxation of the crystal, in VASP (6 atoms): 260 s on 16 vCPUs (AMD EPYC).", "r²SCAN relaxations along the path, in VASP (6 atoms): 364 s on 16 vCPUs (AMD EPYC).", "HSE06 single point at the peak, in VASP (6 atoms): 127 s on 32 vCPUs (AMD EPYC).", "r²SCAN single point at the peak, in VASP (6 atoms): 16 s on 16 vCPUs (AMD EPYC).", "r²SCAN phonons and stiffness of the unstrained crystal, in VASP (24 atoms): 352 s on 32 vCPUs (Intel Xeon).", "r²SCAN phonons and stiffness of the strained crystal, in VASP, 3 runs (24 atoms): 440 to 611 s each on 32 vCPUs (AMD EPYC).", "PBEsol relaxation of the crystal, in VASP (6 atoms): 31 s on 16 vCPUs (AMD EPYC).", "PBEsol relaxations along the path, in VASP (6 atoms): 147 s on 16 vCPUs (AMD EPYC).", "RPBE relaxation of the crystal, in VASP (6 atoms): 34 s on 16 vCPUs (AMD EPYC).", "RPBE relaxations along the path, in VASP (6 atoms): 205 s on 16 vCPUs (AMD EPYC)."]}